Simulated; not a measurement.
{"material": "Pm-3m LaPb₃(111) on Fd-3m Ge(111)", "family": "metals on semiconductors and insulators", "design": {"substrate": "Ge", "film": "LaPb3", "fit": 1}, "method": "One abrupt interface between two stoichiometric slabs in vacuum, at 0 K, with the film strained to the substrate. Indices are on the axes of each space group's standard setting. Each crystal was relaxed beforehand in r²SCAN+rVV10 in VASP. The learned potential PET-MAD ranked its faces and endings, and with D3 chose the arrangement, and but for magnetic metals and some other magnets set the film's thinning and inner displacements and each slab's far face, which DFT holds as they are. r²SCAN+rVV10 in our DFT code (PAW, 480 eV, dipole correction) relaxed up to 6 Å on each side of the interface, and the same atoms of each slab alone, for up to three pairs of endings. The values are those of the pair with the highest work of separation less the cost of its two cuts, which is the potential's less what the bare slabs gain in DFT. Band edges are those of the unstrained bulk crystals in HSE06, plus any spin–orbit shift from r²SCAN in VASP, lined up by the atoms' potentials in each slab's middle, and followed to the interface along any field there.", "check_against_measurements": {"summary": "The barriers were compared with published measurements on 249 pairs, whatever face was measured and with a pair's two barriers related by its measured gap, and were 0.45 eV off for electrons and 0.53 for holes (root mean square), with the largest misses on wide gaps. Their differences between two substrates under one metal beat predicting none, though for electrons only narrowly without the gaps of over 5 eV, but those between two metals on one substrate didn't: they were 0.44 eV off against 0.38, though 70% of those measured at 0.2 eV or more had the right sign. The works were compared with those of 62 pairs, mostly from liquid drops on ceramics or glass and then raised by 28% (the median by which the solid metals' calculated surface energies exceed their liquids' measured surface tensions), and were 0.76 J/m² too high on average, most of all on nitrides, SiC and diamond, and their differences were worse than predicting none (1.04 against 0.54 J/m²). The dipole is unchecked. Where two metals' barriers were calculated to differ by 0.65 eV or more, the measured difference was typically a third of that, so a ranking of metals is the calculation's, and may not hold in real contacts. The 25 electron barriers that were calculated at 0.6 eV or less, with 1.5 eV or more for holes, were 0.5 eV too low on average. About a fifth of the library was added after this comparison: most of its magnets, ordered alloys and semimetals, every crystal of over 24 atoms, and those with Pr, Nd or a noble gas. Eleven electron barriers with those metals, seven of them Cr's, were then 0.77 eV off, or 0.43 without Cr on BN, which was 2.2 eV too low. Three more were stopped unfinished.", "properties": {"electron barrier": {"bar": "missed, with an error in a change of substrate of 0.63 eV, against a bar of 0.40 and 1.31 for predicting no change", "least_change_taken_as_resolved": "0.65 eV"}, "hole barrier": {"bar": "missed, with an error in a change of substrate of 0.80 eV, against a bar of 0.40 and 1.71 for predicting no change", "least_change_taken_as_resolved": "0.8 eV"}}, "failed": {"a barrier's change between two metals on one substrate": "an error of 0.44 eV, against a bar of 0.40 and 0.38 for predicting no change", "work of separation": "an error in a change of 1.04 J/m², against a bar of 0.45 and 0.54 for predicting no change"}}, "known_limit": "Against measurements of liquid metals on crystals with a gap, this method's works of separation did worse than predicting no change. They are those of ideal, clean faces, and can be many times the measured ones, above all on diamond, SiC and nitrides. Our DFT code often warns that a k-mesh, which is shifted off Γ, lacks the crystal's symmetry. For 107 bulk crystals with that warning, the HSE06 gaps were within 0.1 eV of VASP's. Its effect on the slabs is untested.", "warnings": ["Nothing tests how far the two crystals would react in time, or whether this interface could be grown. Other faces, endings or oxygen contents can give very different values."], "caution": "Some of these results are doubtful; see the notes after them.", "substrate": {"formula": "Ge", "space_group": "Fd-3m", "lattice_lengths_A": [5.658, 5.658, 5.658], "face": "(111)", "cells_in_the_ending": 1, "outer_planes_before_relaxing": "Ge, Ge at 0.8 Å", "hse06_gap_eV": 0.67, "r2scan_rvv10_gap_without_spin_orbit_coupling_eV": 0.44, "spin_orbit_coupling_included": true, "bare_ionisation_energy_eV": 5.11, "bare_electron_affinity_eV": 4.44}, "film": {"formula": "LaPb3", "space_group": "Pm-3m", "lattice_lengths_A": [4.921, 4.921, 4.921], "face": "(111)", "cells_in_the_ending": 1, "outer_planes_before_relaxing": "LaPb₃, LaPb₃ at 2.8 Å", "on_the_relaxed_bare_face": "each element's outermost atom lies at a depth of 0.0 Å for Pb and 0.3 Å for La", "note": "The lattice lengths are the unstrained crystal's, and the bare levels the strained film's.", "bare_work_function_eV": 3.69}, "fit": "1 cell of LaPb₃(111) on 3 of Ge(111), with [1-10] along [1-21], in 41.6 Å² and 65 atoms; the film is strained by −0.4% and −0.4% in the plane and +0.5% along its normal", "values": {"electron_barrier_eV": 0.54, "hole_barrier_eV": 0.13, "work_of_separation_J_per_m2": 1.73, "shortest_distance_across_A": 2.85, "interface_dipole_eV": -1.29}, "standard_errors": {}, "definitions": {"electron_barrier_eV": "The substrate's conduction edge less the Fermi level.", "hole_barrier_eV": "The Fermi level less the substrate's valence edge.", "work_of_separation_J_per_m2": "The energy to part the interface into two relaxed slabs, with the film still strained.", "shortest_distance_across_A": "The shortest distance between an atom of the substrate and one of the film.", "interface_dipole_eV": "How far joining raises the film's levels against the substrate's, from where a common vacuum level puts them."}, "search": ["the learned potential PET-MAD, with D3's dispersion, relaxed 32 placings, and has a work of separation of 1.65 J/m² for this one", "Ge ends, before relaxing and in one cell of its face, in Ge, Ge at 0.8 Å", "LaPb₃ ends, before relaxing and in one cell of its face, in LaPb₃, LaPb₃ at 2.8 Å", "the far face of Ge, away from the interface, is capped with hydrogen, which the count of atoms includes"], "other_endings": [], "bonding": "shortest distance across 2.85 Å (Pb–Ge, the film's atom first); contacts within 1.17 times their covalent radii and 0.7 Å of both atoms' shortest: Pb–Ge 7.2 per nm² at 2.85–2.87 Å, La–Ge 9.6 per nm² at 3.32–3.46 Å", "structure": {"cell_A": [[0.0, 6.93, 0.0], [-6.001, -3.465, 0.0], [0.0, 0.0, 50.4]], "symbols": "Ge Ge Ge Ge Ge Ge Ge Ge Ge Ge Ge Ge Ge Ge H Ge Ge Ge Ge Ge Ge Ge Ge Ge Ge Ge Ge Ge Ge H Ge Ge Ge Ge Ge Ge Ge Ge Ge Ge Ge Ge Ge Ge H La Pb Pb Pb La Pb Pb Pb La Pb Pb Pb La Pb Pb Pb La Pb Pb Pb", "substrate_atoms": 45, "positions_from_the_learned_potential_A": [[-1.99, 1.16, 8.7], [-3.99, 2.31, 9.48], [-3.99, 2.31, 11.92], [-3.99, 0.0, 12.75], [-4.0, 0.0, 15.19], [-2.0, 1.15, 16.01], [-2.0, 1.15, 18.46], [-4.0, 2.31, 19.28], [-4.0, 2.31, 21.73], [-4.0, 0.0, 22.54], [-4.0, 0.0, 25.0], [-2.01, 1.16, 25.82], [-2.02, 1.16, 28.26], [-3.98, 2.34, 29.17], [-1.99, 1.16, 7.16], [-3.99, 4.62, 8.7], [-5.99, -1.15, 9.48], [-5.99, -1.15, 11.92], [-5.99, 3.47, 12.75], [0.0, 0.0, 15.19], [-4.0, -2.31, 16.01], [-4.0, -2.31, 18.46], [-6.0, -1.15, 19.28], [-6.0, -1.15, 21.73], [0.0, 0.0, 22.54], [-0.01, 0.0, 25.0], [-4.01, -2.31, 25.81], [-4.02, -2.31, 28.25], [-0.01, 2.27, 29.18], [-3.99, 4.62, 7.16], [-5.99, 1.16, 8.7], [-1.99, 5.78, 9.48], [-1.99, 5.78, 11.92], [-1.99, 3.47, 12.75], [-2.0, 3.46, 15.19], [-0.0, 4.62, 16.01], [-0.0, 4.62, 18.46], [-2.0, 5.77, 19.28], [-2.0, 5.77, 21.73], [-2.0, 3.46, 22.54], [-2.01, 3.46, 25.0], [-0.0, 4.62, 25.84], [-0.02, 4.62, 28.32], [-2.06, -1.13, 29.18], [-5.99, 1.16, 7.16], [-4.01, -2.26, 42.95], [-1.02, -0.51, 43.23], [-1.02, 2.92, 43.24], [-3.98, 1.21, 43.24], [-0.01, 4.66, 40.21], [-2.97, 2.87, 40.35], [-2.97, -0.47, 40.35], [-0.08, 1.2, 40.35], [-2.01, 1.19, 37.48], [-5.01, -0.54, 37.48], [-5.01, 2.92, 37.48], [-2.01, 4.66, 37.48], [-4.02, -2.29, 34.7], [-1.01, 6.31, 34.65], [-0.96, 2.94, 34.65], [-4.06, 1.21, 34.64], [-0.01, 4.63, 31.53], [-2.99, 2.83, 31.83], [-2.96, -0.52, 31.84], [-0.06, 1.18, 31.84]], "relaxed_positions_A": [[-1.99, 1.16, 8.7], [-3.99, 2.31, 9.48], [-3.99, 2.31, 11.92], [-3.99, 0.0, 12.75], [-4.0, 0.0, 15.19], [-2.0, 1.15, 16.01], [-2.0, 1.15, 18.46], [-4.0, 2.31, 19.28], [-4.0, 2.31, 21.73], [-4.0, 0.0, 22.54], [-4.0, -0.0, 25.0], [-2.0, 1.15, 25.8], [-2.0, 1.16, 28.24], [-3.97, 2.34, 29.13], [-1.99, 1.16, 7.16], [-3.99, 4.62, 8.7], [-5.99, -1.15, 9.48], [-5.99, -1.15, 11.92], [-5.99, 3.47, 12.75], [0.0, 0.0, 15.19], [-4.0, -2.31, 16.01], [-4.0, -2.31, 18.46], [-6.0, -1.15, 19.28], [-6.0, -1.15, 21.73], [0.0, 0.0, 22.54], [-0.01, -0.0, 25.0], [-4.0, -2.31, 25.79], [-4.01, -2.31, 28.22], [0.0, 2.25, 29.15], [-3.99, 4.62, 7.16], [-5.99, 1.16, 8.7], [-1.99, 5.78, 9.48], [-1.99, 5.78, 11.92], [-1.99, 3.47, 12.75], [-2.0, 3.46, 15.19], [0.0, 4.62, 16.01], [0.0, 4.62, 18.46], [-2.0, 5.77, 19.28], [-2.0, 5.77, 21.73], [-2.0, 3.46, 22.54], [-2.0, 3.46, 25.0], [-0.0, 4.62, 25.83], [-0.01, 4.62, 28.32], [-2.05, -1.13, 29.14], [-5.99, 1.16, 7.16], [-4.0, -2.24, 42.95], [-1.01, -0.49, 43.23], [-1.01, 2.94, 43.24], [-3.97, 1.23, 43.24], [-0.0, 4.68, 40.21], [-2.97, 2.89, 40.35], [-2.96, -0.45, 40.36], [-0.07, 1.22, 40.36], [-2.0, 1.21, 37.48], [-5.0, -0.52, 37.48], [-5.0, 2.95, 37.48], [-2.0, 4.68, 37.48], [-4.0, -2.26, 34.67], [-0.97, 6.34, 34.67], [-0.96, 2.97, 34.67], [-4.05, 1.22, 34.63], [-0.02, 4.6, 31.64], [-3.0, 2.81, 31.77], [-2.95, -0.54, 31.78], [-0.06, 1.18, 31.81]], "largest_force_eV_per_A": 0.009}, "notes_on_the_results": {"warnings": ["Alone, the slab of Ge has states deep in its gap, as a face that isn't fully reconstructed does. Its bare levels, the dipole and the work may therefore be far from a real surface's, and so may the line-up where the crystals hardly bond."]}, "run_times": ["structure search with the learned potential PET-MAD and D3 (65 atoms): 114 s on 16 vCPUs (AMD EPYC).", "r²SCAN+rVV10 potentials and edges of a bulk crystal in our DFT code (2 atoms): 3 s on 16 vCPUs (AMD EPYC).", "HSE06 band edges of a bulk crystal in our DFT code (2 atoms): 4 s on 16 vCPUs (AMD EPYC).", "r²SCAN+rVV10 relaxation of a slab in our DFT code, 3 runs (20 to 65 atoms): 79 to 280 s each on 16 vCPUs (AMD EPYC).", "r²SCAN+rVV10 single point of a slab in our DFT code, 3 runs (20 to 65 atoms): 21 to 186 s each on 16 vCPUs (AMD EPYC)."]}